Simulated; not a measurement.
{"property": "binding of a point defect to a dislocation", "host": "Ir", "host_structure": "fcc", "dislocation": "1/2⟨110⟩ 60° dislocation", "burgers_vector": "1/2⟨110⟩, 2.71 Å long", "line": "⟨110⟩", "glide_plane": "{111}", "defect": "Pt in place of Ir", "series": ["Substitutes for Ir, and its vacancy, at the 1/2⟨110⟩ 60° dislocation in Ir, by defect", "Pt in place of Ir at the dislocations of Ir, by dislocation", "Substitutional Pt at the 1/2⟨110⟩ 60° dislocation in fcc elements, by host"], "definition": "The defect's energy in the perfect crystal less that at its best place found at the core, each over the same cell without it, so that a positive value means attraction. The defect is defined by the atoms added and removed, and may take any shape.", "cell": "A periodic cell of 630 atoms, 8.1 Å long along the line, has two straight dislocations of opposite sign. Each lies 24 Å from the nearest other, and the cell was strained to cancel its mean normal stresses across the line, which leaves shear stresses of up to 2.5 GPa. Like dislocations repeat every 41 Å on a glide plane, which makes a split or spread core narrower than a lone one. One dislocation takes the defect.", "method": "Plane-wave PAW DFT in our DFT code, at 0 K, with no vibrations or spin–orbit coupling. Every run has a cutoff of 330 eV (the middle of its fade, and below the program's default for many elements), with our DFT code's larger frozen core for Ir, and Gaussian smearing of 0.25 eV. PBEsol relaxed the structures, at its own lattice. The values in r²SCAN and RPBE are single points on those, scaled to each one's own volume. Each supercell's energy follows our DFT code's search for lower electronic states, magnetic ones included. The reference is a perfect supercell of 243 atoms with the same length along the line. Forces are under 0.02 eV/Å, with the atoms over 11 Å across the line from the defect held, on a 1×1×2 k-mesh that is shifted by a quarter step. Half-shifted meshes of 2×2×8 and 3×3×8 in the two cells, run from the same moments with no new search, change PBEsol's binding by +0.01 eV, which is added to each method's value. They also decide between places within 0.08 eV.", "search": "At the core the learned potential PET-MAD made 42 relaxations, from unlike sites and from random leaps. DFT relaxed 5 structures: the lowest of those and some sites picked for their strain or bonding. The perfect crystal was searched likewise, with 1 in DFT.", "known_errors": "This kind of calculation narrowly missed its check against measurements. r²SCAN gave 9 of 13 bindings within a factor of 1.5 (median error 18%), while H in Al, N in Fe, O in Ta and Ag in Al were 36 to 70% too weak. Differences between like cases had 13 of 16 signs right, but a median error of 53%, where 50% was allowed. That covers only the hosts Al, Fe, Ni, Cu, Ag, Ta and W. In a test with embedded-atom potentials, this cell bound a vacancy 15% more strongly in Al and 26% more strongly in Cu than a cell over twice as wide. In 5 DFT repeats, a line at least half as long again changed the binding by 0.015 eV (3%) on average. In 11 random cases, a search twice as wide and from another seed changed none by over 0.03 eV (3%). On nine bindings in Al, Cu, Mo and W, eight of them in smaller cells, r²SCAN in VASP differed by 0.012 eV (2%) on average, and by at most 0.035 eV (9%). On 27 in Al, Nb and Ta it differed by 0.029 eV (4%) on average, and most for Fe, whose moments differed too: by 0.12 eV (14%) in Ta, and by 0.23 eV in Nb, where our DFT code found no binding. In 58 tests of r²SCAN, PBEsol and RPBE on small cells, these settings gave forces within 0.5% of those at 600 eV with the default cores.", "binding_energy_eV": {"PBEsol": 0.3, "r²SCAN": 0.33, "RPBE": 0.31}, "agreement": "All find attraction. They span 0.03 eV, or 10% of their mean size.", "by_place": {"about": "PBEsol's binding at each unlike place that it relaxed, on the relaxations' mesh, plus the finer meshes' change of the best place's binding. So the other rows can be 0.1 eV off.", "columns": ["x from the core's middle (Å)", "y", "the clean site's volume (% over the crystal's)", "nearest atoms", "binding (eV)"], "rows": [[-3.4, 1.3, 8.2, "13 Ir at 2.64–3.19 Å", 0.3], [4.1, 1.4, 5.4, "12 Ir at 2.67–3.15 Å", 0.28], [-3.5, -0.9, -2.1, "11 Ir at 2.59–2.80 Å", 0.12], [0.3, -12.1, -0.2, "12 Ir at 2.72–2.74 Å", 0.02, "between the dislocations"], [-2.8, -3.2, -3.2, "12 Ir at 2.63–2.78 Å", -0.05]]}, "structures_in_PBEsol": {"about": "Of the main states. Atoms are given in Å from the guest, with z along the line, and at the core y normal to {111}. The crystal's nearest neighbours are 2.71 Å apart. A Löwdin charge depends on its basis, and suits only a comparison of the two places.", "clean_core": {"atoms_unlike_the_crystal's_by_common_neighbour_analysis_in_2.71_ang_of_line": {"hcp": 7, "other": 3}}, "at_the_core": {"ang_from_the_core's_middle": 3.7, "side": "away from the extra half-plane (stretched)", "clean_site's_Voronoi_volume_percent_over_the_crystal's": 8.2, "nearest_atoms": "13 Ir at 2.64–3.19 Å", "ang_off_its_site": 0.05, "host_atoms_that_moved_over_0.3_bonds": 0, "Lowdin_charge_e": 0.25, "moment_added_to_the_cell_muB": 0.0, "atoms": ["Pt 0.00 0.00 0.00", "Ir -0.07 -2.32 1.26", "Ir -0.85 2.19 -1.28", "Ir 0.05 0.00 2.73", "Ir 0.05 -0.01 -2.73", "Ir -0.08 -2.32 -1.46", "Ir 1.70 2.15 0.13", "Ir -0.84 2.19 1.45", "Ir -2.59 0.06 1.35", "Ir -2.60 0.06 -1.37", "Ir 2.64 -0.02 -1.35", "Ir 2.65 -0.02 1.38", "Ir 2.14 -2.29 -0.13", "Ir -2.30 -2.22 -0.08", "Ir 1.66 2.13 -2.57", "Ir 1.66 2.14 2.83", "Ir -3.27 2.29 0.07", "Ir 2.14 -2.29 2.58"]}, "in_the_perfect_crystal": {"nearest_atoms": "12 Ir at 2.73 Å", "ang_off_its_site": 0.0, "host_atoms_that_moved_over_0.3_bonds": 0, "Lowdin_charge_e": 0.3, "moment_added_to_the_cell_muB": 0.0, "atoms": ["Pt 0.00 0.00 0.00", "Ir -2.36 0.00 -1.36", "Ir 2.36 0.00 1.36", "Ir -0.79 2.23 -1.36", "Ir -2.36 0.00 1.36", "Ir 2.36 0.00 -1.36", "Ir 0.79 -2.23 1.36", "Ir -0.79 2.23 1.36", "Ir 0.79 -2.23 -1.36", "Ir 0.00 0.00 2.73", "Ir 0.00 0.00 -2.73", "Ir -1.58 -2.23 0.00", "Ir 1.58 2.23 0.00", "Ir -1.56 -2.21 -2.71", "Ir 1.56 2.21 -2.71", "Ir -1.56 -2.21 2.71", "Ir 1.56 2.21 2.71", "Ir 3.13 -2.21 0.00", "Ir -3.13 2.21 0.00"]}}, "run_times": ["PBEsol relaxation of the host alone in the dipole's cell, with a search for lower electronic states, in our DFT code (630 atoms): 256 s on one H200.", "a search of a defect's sites and shapes, with the learned potential PET-MAD, 2 runs (243 to 630 atoms): 124 to 134 s each on 16 vCPUs (AMD EPYC, Intel Xeon).", "PBEsol relaxation of the defect in the dipole's cell, with a search for lower electronic states, in our DFT code, 5 runs (630 atoms): 205 to 224 s each on one H100.", "PBEsol single point of the host alone in the dipole's cell, on a finer mesh, in our DFT code, 2 runs (630 atoms): 245 to 369 s each on one H200.", "PBEsol single point of the defect in the dipole's cell, on a finer mesh, in our DFT code, which lacked memory, which ended unfinished, 2 runs: 558 to 626 s each on 32 vCPUs (AMD EPYC).", "PBEsol single point of the defect in the dipole's cell, on a finer mesh, in our DFT code, 2 runs (630 atoms): 346 to 489 s each on one H100.", "r²SCAN single point of the defect in the dipole's cell, with a search for lower electronic states, in our DFT code (630 atoms): 309 s on one H100.", "r²SCAN single point of the host alone in the dipole's cell, with a search for lower electronic states, in our DFT code (630 atoms): 294 s on one H200.", "RPBE single point of the defect in the dipole's cell, with a search for lower electronic states, in our DFT code (630 atoms): 182 s on one H100.", "RPBE single point of the host alone in the dipole's cell, with a search for lower electronic states, in our DFT code (630 atoms): 198 s on one H200.", "PBEsol relaxation of the host alone in the perfect supercell, with a search for lower electronic states, in our DFT code (243 atoms): 751 s on 16 vCPUs (AMD EPYC).", "PBEsol relaxation of the defect in the perfect supercell, with a search for lower electronic states, in our DFT code (243 atoms): 1,283 s on 16 vCPUs (AMD EPYC).", "PBEsol single point of the host alone in the perfect supercell, on a finer mesh, in our DFT code (243 atoms): 41 s on one H200.", "PBEsol single point of the defect in the perfect supercell, on a finer mesh, in our DFT code (243 atoms): 40 s on one H100.", "r²SCAN single point of the defect in the perfect supercell, with a search for lower electronic states, in our DFT code (243 atoms): 1,597 s on 16 vCPUs (AMD EPYC).", "r²SCAN single point of the host alone in the perfect supercell, with a search for lower electronic states, in our DFT code (243 atoms): 1,219 s on 16 vCPUs (AMD EPYC).", "RPBE single point of the defect in the perfect supercell, with a search for lower electronic states, in our DFT code (243 atoms): 1,002 s on 16 vCPUs (AMD EPYC).", "RPBE single point of the host alone in the perfect supercell, with a search for lower electronic states, in our DFT code (243 atoms): 890 s on 16 vCPUs (AMD EPYC)."]}